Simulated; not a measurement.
{"formula": "FeNi9Al2", "space_group": "P4/mmm", "property": "orbital make-up of the electronic states", "method": {"name": "r²SCAN, with Löwdin's projections of the states", "program": "our DFT code", "known_error": "In our tests on 61 crystals, our DFT code and VASP agreed within 0.05 eV on a centre and 1 point on a share nine times in ten, but another choice of orbitals often changes a share by 10 to 60% of itself, and typically moves a centre by 0.1 eV, or by 0.3 for an early metal's d and 0.7 for a metal's p."}, "notes": ["Our DFT code projects the states on free atoms' orbitals, made orthogonal by Löwdin's method, and our own script averages over energy, so counts and shares are approximate.", "A shell's centre is the mean energy of the middle 80% of its filled states, over all its element's atoms, and its marks are the means around their 10% and 90% points. Its count includes its share of the bonds, so a formally empty shell has one too.", "Energies are from the Fermi level, and states are counted down to −12 eV, or −17 for Al 3p. A shell may have gaps between its marks, so its centre is a mean and needn't be a level. Weight in a distant band can pull a mark far out, and the centre too.", "Densities of states are of both spins, and are converged to about 5%, except beside narrow peaks and in dips. Those at the Fermi level are averaged over about 0.1 eV, so beside a steep edge they take in its tail.", "The rest of the states lies in shells that aren't named, such as most elements' outer s, or in no orbital, as between the atoms. Most metals' empty p shells aren't projected on, so their neighbours' counts and shares take in part of that weight.", "The remaining notes are on the crystal's structure and ground state.", "r²SCAN can give a metal moments that are too large, or that the real one lacks, and can choose the wrong order."], "structure": {"cell": {"a": 3.526, "c": 10.548}, "sites": [["Fe", "1a", 0, 0, 0], ["Ni", "1c", 0.5, 0.5, 0], ["Ni", "2e", 0, 0.5, 0.5], ["Ni", "2h", 0.5, 0.5, 0.3331], ["Ni", "4i", 0, 0.5, 0.1642], ["Al", "2g", 0, 0, 0.3335]], "relaxed_in": "r²SCAN", "starting_structure": "a guess, made by putting other elements into a known structure and scaling its cell"}, "values": {"filled_shells": {"Fe 3d": {"electrons_per_atom": 6.6, "centre_eV": -3.66, "lower_mark_eV": -5.4, "upper_mark_eV": -1.3}, "Ni 3d": {"electrons_per_atom": 8.8, "centre_eV": -2.2, "lower_mark_eV": -4.1, "upper_mark_eV": -0.8}, "Al 3p": {"electrons_per_atom": 2.5, "centre_eV": -4.37, "lower_mark_eV": -7.4, "upper_mark_eV": -1.7}}, "states_at_the_fermi_level_per_eV_per_atom": 0.45, "mean_states_per_eV_per_atom_in_ranges_from_the_fermi_level": {"−1.5 to 0 eV": 1.61, "−0.3 to 0 eV": 0.45, "0 to 0.3 eV": 0.59, "0 to 1.5 eV": 0.6}, "shares_at_the_fermi_level_percent": {"Ni 3d": 80, "Al 3p": 5, "Fe 3d": 3, "the rest": 13}, "states_at_the_fermi_level_per_eV_per_atom_of_its_element": {"Fe 3d": 0.16, "Ni 3d": 0.48, "Al 3p": 0.13}}, "ground_state": {"method": "r²SCAN", "program": "our DFT code", "energy_above_hull_meV_per_atom": 0, "magnetic_order": "ferromagnetic"}, "notes_on_the_results": {"notes": ["Within 1.5 eV of the Fermi level the density of states, per eV and atom and averaged over about 0.1 eV, is highest (2.87) at −1.45 eV. It stays above half of that from −2.23 to −0.68 eV, which reaches beyond those 1.5 eV. Within 1.5 eV of the Fermi level it is lowest (0.39) at the upper end of that range."]}, "run_times": {"this_property": ["Our DFT code, r²SCAN single point with density of states (12 atoms, 400 k-points, 2,527-point k-mesh for the density of states, spin-polarised): 59 s on 16 vCPUs (AMD EPYC)."]}}